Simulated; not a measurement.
{"formula": "Ta2MnB2", "space_group": "Immm", "property": "altermagnetism and spin splitting", "method": {"name": "r²SCAN", "program": "dft", "known_error": "Its classing of a given order agreed with a second analysis for all 137 antiferromagnets in our tests, so it is as sure as the calculated order and structure."}, "notes": ["The values leave out spin–orbit coupling.", "The remaining notes are on the crystal's structure and ground state.", "r²SCAN can give a metal moments that are too large, or that the real one lacks, and can choose the wrong order."], "caution": "The crystal's structure or ground state is in some doubt; see the notes after the results.", "values": {"is_altermagnet": false, "largest_spin_moment_within_a_sphere_μB": 2.02}, "structure": {"cell": {"a": 3.274, "b": 4.764, "c": 7.256}, "sites": [["Ta", "4i", 0, 0, 0.2915], ["Mn", "2b", 0, 0.5, 0.5], ["B", "4g", 0, 0.3061, 0]], "relaxed_in": "r²SCAN", "starting_structure": "a guess, made by putting other elements into a known structure and scaling its cell"}, "ground_state": {"method": "r²SCAN", "program": "dft", "energy_above_hull_meV_per_atom": 42, "magnetic_order": "antiferromagnetic"}, "notes_on_the_results": {"notes": ["In the calculated order, spins are parallel out to 3.27 Å, and opposed in all of the Mn–Mn pairs at 4.64 Å and in none at 4.76 Å. The real crystal's pattern can be another.", "It isn't an altermagnet, since a translation takes one spin's atoms to the other's, which makes the two spins' bands the same at every k-point. None of the orders that were searched is one.", "The remaining notes are on the crystal's structure and ground state.", "Another structure of this formula, one built by analogy with a form of Ta₂CrB₂, in space group P4/mbm, lies 32 meV per atom below the crystal.", "Against the structure on which the magnetic orders were first compared, the lowest one's relaxation strains the crystal by up to 1.1%."]}}